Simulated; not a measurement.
{"material": "Pa-3 PtP₂(100) on I4/mmm Ba₂ZnN₂(001)", "family": "junctions of semiconductors and insulators", "design": {"substrate": "Ba2ZnN2", "film": "PtP2", "fit": 1}, "method": "One abrupt interface between two stoichiometric slabs in vacuum, at 0 K, with the film strained to the substrate. Each crystal was relaxed beforehand in r²SCAN+rVV10 in VASP. The learned potential PET-MAD ranked its faces and endings, and with D3 chose the arrangement, and but for a ferromagnet set the film's thinning and inner displacements and each slab's far face, which DFT holds as they are. r²SCAN+rVV10 in our DFT code (PAW, 480 eV, dipole correction) relaxed up to 6 Å on each side of the interface, and the same atoms of each slab alone, for up to three pairs of endings. The values are those of the pair with the highest work of separation less what its two cuts cost in the potential. Band edges are those of the unstrained bulk crystals in HSE06, plus any spin–orbit shift from r²SCAN in VASP, lined up by the atoms' potentials in each slab's middle, and followed to the interface along any field there.", "check_against_measurements": {"summary": "The valence offsets were compared with published measurements on 103 pairs, whatever face was measured, and the conduction offsets on 40, many of them derived from measured gaps. They were 0.91 and 0.93 eV off (root mean square). Half of the valence offsets were within 0.38 eV, but 19 missed by over 1 eV, and the worst by 3.9 eV. Sorted afterwards, those with a face that is said to be made neutral by a partly filled plane, or with a warning of a field, did no better than predicting no change, and those with a gap of over 6 eV were about 1.2 eV off. The work and the dipole are unchecked. About a fifth of the library was added after this comparison: most of its magnets, ordered alloys and semimetals, every crystal of over 24 atoms, and those with Pr, Nd or a noble gas.", "properties": {"valence offset": {"bar": "missed, with a mean error in a change of 0.92 eV, against a bar of 0.35 and 1.76 for predicting no change", "least_change_taken_as_resolved": "0.95 eV"}, "conduction offset": {"bar": "missed, with a mean error in a change of 0.70 eV, against a bar of 0.35 and 1.42 for predicting no change", "least_change_taken_as_resolved": "0.95 eV"}}}, "known_limit": "Our DFT code often warns that a k-mesh, which is shifted off Γ, lacks the crystal's symmetry. For 107 bulk crystals with that warning, the HSE06 gaps were within 0.1 eV of VASP's. Its effect on the slabs is untested.", "warnings": ["Nothing tests whether the two crystals would react, or whether this interface could be grown. Other faces, endings or oxygen contents can give very different values."], "caution": "Some of these results are doubtful; see the notes after them.", "substrate": {"formula": "Ba2ZnN2", "space_group": "I4/mmm", "lattice_lengths_A": [4.146, 4.146, 12.914], "face": "(001)", "cells_in_the_ending": 1, "outer_planes_before_relaxing": "BaN, Zn at 2.0 Å", "hse06_gap_eV": 1.18, "spin_orbit_coupling_included": true, "bare_ionisation_energy_eV": 1.69, "bare_electron_affinity_eV": 0.5}, "film": {"formula": "PtP2", "space_group": "Pa-3", "lattice_lengths_A": [5.713, 5.713, 5.713], "face": "(100)", "cells_in_the_ending": 1, "outer_planes_before_relaxing": "P₂, Pt₂ at 0.6 Å, P₂ at 1.3 Å, P₂ at 2.9 Å", "hse06_gap_eV": 1.76, "spin_orbit_coupling_included": true, "bare_ionisation_energy_eV": 6.11, "bare_electron_affinity_eV": 4.35}, "fit": "1 cell of PtP₂(100) on 2 of Ba₂ZnN₂(001), with [001] along [1-10], in 34.4 Å² and 88 atoms; the film is strained by +2.6% and +2.6% in the plane and −0.8% along its normal", "values": {"valence_offset_eV": 0.0, "conduction_offset_eV": 0.58, "work_of_separation_J_per_m2": 1.35, "shortest_distance_across_A": 1.68, "interface_dipole_eV": 4.43, "alignment": "between types I and II, as the two valence edges are nearly level"}, "standard_errors": {"valence_offset_eV": 0.05, "conduction_offset_eV": 0.05}, "definitions": {"valence_offset_eV": "The film's valence edge less the substrate's.", "conduction_offset_eV": "The film's conduction edge less the substrate's.", "work_of_separation_J_per_m2": "The energy to part the interface into two relaxed slabs, with the film still strained.", "shortest_distance_across_A": "The shortest distance between an atom of the substrate and one of the film.", "interface_dipole_eV": "How far joining raises the film's levels against the substrate's, from where a common vacuum level puts them.", "standard_errors": "Rough allowances for tied endings, a field in a slab or charge in r²SCAN's bands. They aren't statistical, and leave out the method's own error."}, "search": ["the learned potential PET-MAD, with D3's dispersion, relaxed 32 placings, and has a work of separation of 1.49 J/m² for this one", "Ba₂ZnN₂ ends, before relaxing and in one cell of its face, in BaN, Zn at 2.0 Å", "PtP₂ ends, before relaxing and in one cell of its face, in P₂, Pt₂ at 0.6 Å, P₂ at 1.3 Å, P₂ at 2.9 Å"], "other_endings": [], "bonding": "shortest distance across 1.68 Å (P–N, the film's atom first); contacts within 1.17 times their covalent radii and 0.7 Å of both atoms' shortest: P–N 2.9 per nm² at 1.68 Å, Pt–Ba 5.8 per nm² at 3.02–3.22 Å, P–Ba 8.7 per nm² at 3.03–3.63 Å", "structure": {"cell_A": [[4.146, 4.146, 0.0], [-4.146, 4.146, 0.0], [0.0, 0.0, 60.48]], "symbols": "Ba N Zn N Ba Ba N Zn N Ba Ba N Zn N Ba Ba N Zn N Ba Ba N Zn N Ba Ba N Zn N Ba Ba N Zn N Ba Ba N Zn N Ba P P Pt Pt P P P P Pt Pt P P P P Pt Pt P P P P Pt Pt P P P P Pt Pt P P P P Pt Pt P P P P Pt Pt P P P P Pt Pt P P", "substrate_atoms": 40, "positions_from_the_learned_potential_A": [[-4.14, 4.14, 6.99], [-2.06, 6.22, 7.37], [-2.07, 6.22, 9.18], [2.07, 2.08, 11.0], [4.14, 4.14, 11.14], [2.07, 2.07, 13.57], [4.15, 4.15, 13.75], [0.0, 0.0, 15.58], [0.0, 0.0, 17.4], [2.07, 2.07, 17.58], [0.0, 0.0, 20.03], [2.07, 2.07, 20.21], [2.07, 2.07, 22.03], [2.07, 2.07, 23.86], [4.15, 4.15, 24.04], [2.09, 2.09, 26.53], [3.8, 4.14, 26.48], [-3.98, 4.2, 28.2], [-3.17, 4.29, 29.76], [-1.71, 6.24, 30.59], [0.01, 4.14, 6.99], [-2.06, 2.07, 7.37], [-2.07, 2.07, 9.18], [-2.08, 2.08, 11.0], [-0.0, 4.14, 11.14], [-2.07, 2.07, 13.57], [-0.0, 4.15, 13.75], [0.0, 4.15, 15.58], [0.0, 4.15, 17.4], [2.07, 6.22, 17.58], [0.0, 4.15, 20.03], [2.07, 6.22, 20.21], [-2.07, 2.07, 22.03], [-2.07, 2.07, 23.86], [-0.0, 4.15, 24.04], [2.06, 6.2, 26.48], [0.05, 4.16, 27.01], [0.1, 4.09, 28.8], [0.18, 4.04, 30.7], [-1.89, 2.15, 30.28], [-1.98, 5.93, 53.49], [1.12, 6.97, 53.49], [-1.01, 3.88, 52.87], [3.21, 3.79, 52.87], [0.17, 1.78, 52.5], [1.12, 4.99, 52.5], [-0.98, 7.04, 50.73], [-1.92, 3.82, 50.73], [1.09, 5.89, 50.15], [1.08, 1.75, 50.15], [3.16, 4.76, 49.56], [-0.05, 3.82, 49.56], [-2.14, 5.9, 47.95], [1.09, 6.81, 47.95], [-0.98, 3.82, 47.34], [3.16, 3.82, 47.34], [0.18, 1.75, 46.72], [1.09, 4.98, 46.72], [-0.98, 7.05, 45.12], [-1.9, 3.82, 45.12], [1.09, 5.9, 44.5], [1.09, 1.75, 44.5], [3.16, 4.74, 43.89], [-0.07, 3.82, 43.89], [-2.14, 5.9, 42.28], [1.09, 6.81, 42.28], [-0.98, 3.82, 41.67], [3.16, 3.82, 41.67], [0.18, 1.75, 41.06], [1.09, 4.98, 41.05], [-0.98, 7.05, 39.45], [-1.9, 3.82, 39.45], [1.09, 5.9, 38.84], [1.09, 1.75, 38.84], [3.16, 4.74, 38.22], [-0.07, 3.82, 38.22], [-2.12, 5.9, 36.62], [1.1, 6.82, 36.61], [-0.96, 3.83, 35.97], [3.17, 3.82, 36.05], [0.16, 1.75, 35.46], [1.1, 4.95, 35.44], [-0.92, 7.08, 33.77], [-1.87, 3.9, 33.58], [1.15, 5.93, 33.3], [1.1, 1.84, 33.3], [3.24, 4.87, 32.74], [0.19, 3.94, 32.38]], "relaxed_positions_A": [[-4.14, 4.14, 6.99], [-2.06, 6.22, 7.37], [-2.07, 6.22, 9.18], [2.07, 2.08, 11.0], [4.14, 4.14, 11.14], [2.07, 2.07, 13.57], [4.15, 4.15, 13.75], [0.0, 0.0, 15.58], [0.0, 0.0, 17.4], [2.07, 2.07, 17.58], [0.0, 0.0, 20.03], [2.07, 2.07, 20.21], [2.07, 2.07, 22.03], [2.07, 2.07, 23.86], [4.15, 4.15, 24.04], [2.08, 2.09, 26.56], [3.81, 4.15, 26.47], [-3.99, 4.21, 28.21], [-3.1, 4.34, 29.72], [-1.69, 6.28, 30.61], [0.01, 4.14, 6.99], [-2.06, 2.07, 7.37], [-2.07, 2.07, 9.18], [-2.08, 2.08, 11.0], [-0.0, 4.14, 11.14], [-2.07, 2.07, 13.57], [0.0, 4.15, 13.75], [0.0, 4.15, 15.58], [0.0, 4.15, 17.4], [2.07, 6.22, 17.58], [0.0, 4.15, 20.03], [2.07, 6.22, 20.21], [-2.07, 2.07, 22.03], [-2.07, 2.07, 23.86], [0.0, 4.15, 24.04], [2.06, 6.22, 26.49], [0.06, 4.16, 27.03], [0.06, 4.11, 28.83], [0.2, 4.02, 30.73], [-1.91, 2.14, 30.28], [-1.99, 5.88, 53.52], [1.11, 6.92, 53.53], [-1.02, 3.83, 52.9], [3.2, 3.74, 52.9], [0.16, 1.73, 52.54], [1.11, 4.94, 52.53], [-0.99, 6.99, 50.76], [-1.93, 3.77, 50.76], [1.08, 5.84, 50.19], [1.07, 1.7, 50.19], [3.15, 4.71, 49.6], [-0.06, 3.77, 49.6], [-2.15, 5.85, 47.99], [1.08, 6.76, 47.98], [-0.99, 3.77, 47.37], [3.15, 3.77, 47.37], [0.17, 1.7, 46.76], [1.08, 4.93, 46.76], [-0.99, 7.0, 45.15], [-1.91, 3.77, 45.15], [1.08, 5.85, 44.54], [1.08, 1.7, 44.54], [3.15, 4.69, 43.93], [-0.08, 3.77, 43.92], [-2.15, 5.85, 42.32], [1.08, 6.76, 42.31], [-0.99, 3.77, 41.7], [3.15, 3.77, 41.7], [0.17, 1.7, 41.09], [1.08, 4.93, 41.09], [-0.99, 7.0, 39.48], [-1.91, 3.77, 39.48], [1.08, 5.85, 38.87], [1.08, 1.7, 38.87], [3.15, 4.69, 38.26], [-0.08, 3.77, 38.26], [-2.13, 5.86, 36.64], [1.1, 6.78, 36.64], [-0.96, 3.79, 36.01], [3.16, 3.78, 36.07], [0.15, 1.73, 35.48], [1.1, 4.92, 35.46], [-0.92, 7.09, 33.77], [-1.87, 3.91, 33.62], [1.15, 5.97, 33.3], [1.1, 1.85, 33.3], [3.23, 4.93, 32.8], [0.19, 3.97, 32.4]], "largest_force_eV_per_A": 0.03}, "notes_on_the_results": {"warnings": ["The slab of Ba₂ZnN₂ carries a field, by which its levels are put 0.35 eV lower at the interface than in its middle. The values are less sure for that.", "Alone, the slab of Ba₂ZnN₂ has states deep in its gap, as a face that isn't fully reconstructed does. Its bare levels, the dipole and the work may therefore be far from a real surface's.", "Alone, the slab of PtP₂ has states deep in its gap, as a face that isn't fully reconstructed does. Its bare levels, the dipole and the work may therefore be far from a real surface's.", "The interface has rearranged, moving an atom of N in Ba₂ZnN₂ by 1.2 Å. The work includes that, and another search could end elsewhere."]}, "run_times": ["structure search with the learned potential PET-MAD and D3 (88 atoms): 184 s on 16 vCPUs (AMD EPYC).", "r²SCAN+rVV10 potentials and edges of a bulk crystal in our DFT code, 2 runs (5 to 12 atoms): 4 to 5 s each on 16 vCPUs (AMD EPYC).", "HSE06 band edges of a bulk crystal in our DFT code, 2 runs (5 to 12 atoms): 7 to 9 s each on 16 vCPUs (AMD EPYC, Intel Xeon).", "r²SCAN+rVV10 relaxation of a slab in our DFT code, 2 runs (40 to 88 atoms): 199 to 1,221 s each on 16 vCPUs (AMD EPYC).", "r²SCAN+rVV10 single point of a slab in our DFT code, 2 runs (40 to 88 atoms): 84 to 863 s each on 16 vCPUs (AMD EPYC, Intel Xeon).", "r²SCAN+rVV10 relaxation of a slab in our DFT code (48 atoms): 77 s on 16 vCPUs (AMD EPYC).", "r²SCAN+rVV10 single point of a slab in our DFT code (48 atoms): 17 s on 16 vCPUs (AMD EPYC)."]}